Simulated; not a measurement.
{"formula": "FrTlS", "space_group": "Pnma", "property": "Bader charges", "method": {"name": "r²SCAN+rVV10, with Bader's analysis of the density", "program": "our DFT code", "known_error": "In our tests on over 100 crystals, our DFT code's and VASP's mean charges of an element differed by 0.01 e in the median, and by about 0.3 e at most, in perchlorates, where our DFT code's match a calculation with all the electrons."}, "notes": ["A Bader charge is not an oxidation state: in a salt it's usually smaller, and in an alloy it also counts how the atoms share the space.", "Our own script averages the atoms' charges, and gives any maximum of the density on a bond between two like atoms of a non-metal or metalloid to those atoms.", "The values leave out spin–orbit coupling.", "The remaining notes are on the crystal's structure and ground state.", "Nearly all the compounds of Fr from which the hull is built are copies of like elements' compounds, so a missing competing phase is likelier than usual.", "The gap in r²SCAN+rVV10 is typically 20 to 30% too narrow, by our tests."], "values": {"mean_charges_e": {"Fr": 0.77, "Tl": 0.35, "S": -1.12}, "mean_basin_volumes_Å3": {"Fr": 42.1, "Tl": 34.5, "S": 32.5}}, "structure": {"cell": {"a": 8.285, "b": 4.257, "c": 12.365}, "sites": [["Fr", "4c", 0.0242, 0.25, 0.1987], ["Tl", "4c", 0.3204, 0.25, 0.9515], ["S", "4c", 0.1539, 0.25, 0.6028]], "relaxed_in": "r²SCAN+rVV10", "starting_structure": "a guess, made by putting other elements into another crystal's structure, with its cell estimated from like compounds, by learned potentials and a fit to DFT's volumes"}, "ground_state": {"method": "r²SCAN+rVV10", "program": "our DFT code", "energy_above_hull_meV_per_atom": 0, "magnetic_order": "none"}, "run_times": {"this_property": ["Our DFT code, r²SCAN+rVV10 single point with Bader charges (12 atoms, 135 k-points): 33 s on 16 vCPUs (Intel Xeon)."]}}